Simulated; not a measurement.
{"series": "Clusters of 3 atoms on monolayer 1T-PtSe₂", "what_changes": "the metal", "about": "These values are gathered from the members' own records, and the series may have further members that aren't given here. A pair of members is compared in the methods that have both. The methods disagree on it if two put it in opposite orders, each by more than any stated margin, and it's otherwise too close to tell if one is within that margin. Signs are counted likewise. A percentage is null where the mean size is within the margin. Agreement between methods doesn't show that they're right.", "quantities": [{"quantity": "heaped less flat, for the whole cluster (positive if flat is lower), in eV", "methods_and_checks": ["Slab DFT in our DFT code, on the lowest flat and heaped clusters that a search with learned potentials and DFT found. Each semilocal method relaxed those, and any hybrid's or VASP's values are single points. A positive binding is a gain. One that breaks or much stretches a bond of the slab counts as reacted, and is used only where no other was found, or where most clusters react. A cluster is heaped if an atom sits on top of others, or stands over 1.2 Å above one and clearly further from the slab, so an upright one counts. Any other is called flat, and can be tilted, puckered or even three-dimensional. Either may be a saddle. This method missed our own marks against measurements. In r²SCAN+rVV10, dimers' binding on metals had a median error of 47% (0.09 eV; always guessing the measured median gives 34%), too strong in 6 of 14, with the right sign in 10 of 11 changes over 0.1 eV. Lone atoms' binding, nearly all on metals, had a median error of 26% (0.53 eV; always guessing the measured median gives 15%), too strong in 21 of 26, with the right sign in 48 of 62 changes over 0.1 eV. Whether the flat cluster of six is the lower gave the observed wetting in 50 of 59 pairs, and wrongly said 'wets' in 9 and 'does not wet' in 0, while guessing that metals alone are wetted gets 50. No nitride, silica or passivated face was among these. The search can miss a form's lowest cluster, and the slab, its mesh or a sheet's cell can be too small. A search of twice the effort from another seed, on 25 random pairs whose surface mostly stays intact, ended over 0.1 eV lower for 8 of 129 structures and as much higher for 1 (by at most 1.2 eV, or 11% of that one's binding against free atoms). It found 6 forms that the first hadn't, and missed 3. With a denser mesh (and a metal one layer thicker) or a wider sheet, the binding per atom of 12 clusters of four against free atoms moved by at most 0.09 eV (2%). Heaped less flat moved by at most 0.11 eV (10% of its mean size), but for one case whose new search missed the lowest heap, by 2.0 eV."], "members": [{"member": "Al", "note": "Its flat form's atoms differ in height by 1.2 Å, so that form isn't a level layer. A reacted structure lies 3.4 eV lower in r²SCAN+rVV10. Its own record lists doubts.", "r²SCAN+rVV10": -0.05, "PBEsol": 0.02, "rev-vdW-DF2": 0.03}, {"member": "Au", "r²SCAN+rVV10": -0.62, "PBEsol": -0.59, "rev-vdW-DF2": -0.53}, {"member": "Bi", "note": "Its own record lists doubts.", "r²SCAN+rVV10": 0.86, "PBEsol": 0.81, "rev-vdW-DF2": 0.82}, {"member": "Co", "note": "A reacted structure lies 3.8 eV lower in r²SCAN+rVV10. Its own record lists doubts.", "r²SCAN+rVV10": 0.44}, {"member": "Cu", "note": "A reacted structure lies 2.3 eV lower in r²SCAN+rVV10. Its own record lists doubts.", "r²SCAN+rVV10": -0.07, "PBEsol": -0.06, "rev-vdW-DF2": -0.12}, {"member": "Fe", "note": "A reacted structure lies 4.0 eV lower in r²SCAN+rVV10. Its own record lists doubts.", "r²SCAN+rVV10": 0.43, "PBEsol": 0.49, "rev-vdW-DF2": 0.36}, {"member": "Ir", "note": "Its flat form's atoms differ in height by 1.0 Å, so that form isn't a level layer. A reacted structure lies 3.8 eV lower in r²SCAN+rVV10. Its own record lists doubts.", "r²SCAN+rVV10": -0.13, "PBEsol": -0.12, "rev-vdW-DF2": -0.09}, {"member": "Mg", "note": "A reacted structure lies 4.3 eV lower in r²SCAN+rVV10. Its own record lists doubts.", "r²SCAN+rVV10": 0.12, "PBEsol": 0.32, "rev-vdW-DF2": 0.19}, {"member": "Mo", "note": "Its flat form's atoms differ in height by 1.6 Å, so that form isn't a level layer. A reacted structure lies 5.7 eV lower in r²SCAN+rVV10. Its own record lists doubts.", "r²SCAN+rVV10": 0.61, "PBEsol": 0.54, "rev-vdW-DF2": 0.42}, {"member": "Ni", "note": "A reacted structure lies 2.7 eV lower in r²SCAN+rVV10. Its own record lists doubts.", "r²SCAN+rVV10": 0.47, "PBEsol": 1.07, "rev-vdW-DF2": 0.75}, {"member": "Pt", "note": "Its own record lists doubts.", "r²SCAN+rVV10": 0.19, "PBEsol": 0.38, "rev-vdW-DF2": 0.15}, {"member": "Re", "note": "Its flat form's atoms differ in height by 0.8 Å, so that form isn't a level layer. A reacted structure lies 5.2 eV lower in r²SCAN+rVV10. Its own record lists doubts.", "r²SCAN+rVV10": -0.55, "PBEsol": -0.96}, {"member": "Rh", "note": "Its flat form's atoms differ in height by 0.9 Å, so that form isn't a level layer. A reacted structure lies 2.7 eV lower in r²SCAN+rVV10. Its own record lists doubts.", "r²SCAN+rVV10": 0.29, "PBEsol": 0.35, "rev-vdW-DF2": 0.36}, {"member": "Ru", "note": "Its flat form's atoms differ in height by 0.9 Å, so that form isn't a level layer. A reacted structure lies 3.5 eV lower in r²SCAN+rVV10. Its own record lists doubts.", "r²SCAN+rVV10": 0.17, "PBEsol": 0.1}, {"member": "Sb", "note": "Its own record lists doubts.", "r²SCAN+rVV10": 0.81, "PBEsol": 0.79, "rev-vdW-DF2": 0.79}, {"member": "Sn", "note": "Its own record lists doubts.", "r²SCAN+rVV10": 0.4, "PBEsol": 0.17, "rev-vdW-DF2": 0.25}, {"member": "Zn", "r²SCAN+rVV10": 0.0, "PBEsol": -0.02, "rev-vdW-DF2": 0.06}], "agreement": {"margin": 0.05, "all methods": {"on_each_member's_sign": {"agree": 14, "disagree": 0, "too_close_to_tell": 2}, "on_each_pair's_order": {"agree": 99, "disagree": 7, "too_close_to_tell": 14}}, "PBEsol against r²SCAN+rVV10": {"on_each_member's_sign": {"agree": 14, "disagree": 0, "too_close_to_tell": 2}, "on_each_pair's_order": {"agree": 102, "disagree": 7, "too_close_to_tell": 11}, "mean_difference": 0.0225, "mean_absolute_difference_as_percent_of_the_mean_size": 36.4, "mean_absolute_difference_in_changes_between_members_as_percent_of_their_mean_size": 44.5}, "rev-vdW-DF2 against r²SCAN+rVV10": {"on_each_member's_sign": {"agree": 12, "disagree": 0, "too_close_to_tell": 2}, "on_each_pair's_order": {"agree": 80, "disagree": 2, "too_close_to_tell": 9}, "mean_difference": 0.00929, "mean_absolute_difference_as_percent_of_the_mean_size": 24.8, "mean_absolute_difference_in_changes_between_members_as_percent_of_their_mean_size": 27.9}}}, {"quantity": "binding per atom, against lone adatoms, in eV", "methods_and_checks": ["Slab DFT in our DFT code, on the lowest flat and heaped clusters that a search with learned potentials and DFT found. Each semilocal method relaxed those, and any hybrid's or VASP's values are single points. A positive binding is a gain. One that breaks or much stretches a bond of the slab counts as reacted, and is used only where no other was found, or where most clusters react. A cluster is heaped if an atom sits on top of others, or stands over 1.2 Å above one and clearly further from the slab, so an upright one counts. Any other is called flat, and can be tilted, puckered or even three-dimensional. Either may be a saddle. This method missed our own marks against measurements. In r²SCAN+rVV10, dimers' binding on metals had a median error of 47% (0.09 eV; always guessing the measured median gives 34%), too strong in 6 of 14, with the right sign in 10 of 11 changes over 0.1 eV. Lone atoms' binding, nearly all on metals, had a median error of 26% (0.53 eV; always guessing the measured median gives 15%), too strong in 21 of 26, with the right sign in 48 of 62 changes over 0.1 eV. Whether the flat cluster of six is the lower gave the observed wetting in 50 of 59 pairs, and wrongly said 'wets' in 9 and 'does not wet' in 0, while guessing that metals alone are wetted gets 50. No nitride, silica or passivated face was among these. The search can miss a form's lowest cluster, and the slab, its mesh or a sheet's cell can be too small. A search of twice the effort from another seed, on 25 random pairs whose surface mostly stays intact, ended over 0.1 eV lower for 8 of 129 structures and as much higher for 1 (by at most 1.2 eV, or 11% of that one's binding against free atoms). It found 6 forms that the first hadn't, and missed 3. With a denser mesh (and a metal one layer thicker) or a wider sheet, the binding per atom of 12 clusters of four against free atoms moved by at most 0.09 eV (2%). Heaped less flat moved by at most 0.11 eV (10% of its mean size), but for one case whose new search missed the lowest heap, by 2.0 eV."], "members": [{"member": "Al", "note": "Its flat form's atoms differ in height by 1.2 Å, so that form isn't a level layer. A reacted structure lies 3.4 eV lower in r²SCAN+rVV10. Its own record lists doubts.", "r²SCAN+rVV10": 0.33, "PBEsol": 0.25, "rev-vdW-DF2": 0.18}, {"member": "Au", "r²SCAN+rVV10": 0.74, "PBEsol": 0.64, "rev-vdW-DF2": 0.61}, {"member": "Bi", "note": "Its own record lists doubts.", "r²SCAN+rVV10": 1.18, "PBEsol": 1.33, "rev-vdW-DF2": 1.28}, {"member": "Co", "note": "A reacted structure lies 3.8 eV lower in r²SCAN+rVV10. Its own record lists doubts.", "r²SCAN+rVV10": 0.21}, {"member": "Cu", "note": "A reacted structure lies 2.3 eV lower in r²SCAN+rVV10. Its own record lists doubts.", "r²SCAN+rVV10": 0.28, "PBEsol": 0.27, "rev-vdW-DF2": 0.3}, {"member": "Fe", "note": "A reacted structure lies 4.0 eV lower in r²SCAN+rVV10. Its own record lists doubts.", "r²SCAN+rVV10": 0.5, "PBEsol": 0.56, "rev-vdW-DF2": 0.53}, {"member": "In", "note": "Its own record lists doubts.", "r²SCAN+rVV10": 0.08, "PBEsol": 0.1, "rev-vdW-DF2": 0.03}, {"member": "Ir", "note": "Its flat form's atoms differ in height by 1.0 Å, so that form isn't a level layer. A reacted structure lies 3.8 eV lower in r²SCAN+rVV10. Its own record lists doubts.", "r²SCAN+rVV10": 1.31, "PBEsol": 1.3, "rev-vdW-DF2": 1.2}, {"member": "Mg", "note": "A reacted structure lies 4.3 eV lower in r²SCAN+rVV10. Its own record lists doubts.", "r²SCAN+rVV10": 0.1, "PBEsol": 0.1, "rev-vdW-DF2": 0.05}, {"member": "Mn", "note": "Its flat form's atoms differ in height by 1.1 Å, so that form isn't a level layer. A reacted structure lies 5.8 eV lower in r²SCAN+rVV10. In PBEsol its lone adatom is another, from a wider search. Its own record lists doubts.", "r²SCAN+rVV10": 0.04}, {"member": "Mo", "note": "Its flat form's atoms differ in height by 1.6 Å, so that form isn't a level layer. A reacted structure lies 5.7 eV lower in r²SCAN+rVV10. Its own record lists doubts.", "r²SCAN+rVV10": 1.25, "PBEsol": 1.52, "rev-vdW-DF2": 1.47}, {"member": "Nb", "note": "The lone adatom has reacted with the surface and this cluster hasn't, so its bindings against lone adatoms include the cost of undoing that, and don't say how atoms bind when they meet on the intact surface. A reacted structure lies 7.4 eV lower in r²SCAN+rVV10. Its own record lists doubts.", "r²SCAN+rVV10": -1.63, "PBEsol": -1.37, "rev-vdW-DF2": -1.57}, {"member": "Ni", "note": "A reacted structure lies 2.7 eV lower in r²SCAN+rVV10. Its own record lists doubts.", "r²SCAN+rVV10": 0.2, "PBEsol": 0.15, "rev-vdW-DF2": 0.21}, {"member": "Pd", "note": "A reacted structure lies 1.1 eV lower in r²SCAN+rVV10. Its own record lists doubts.", "r²SCAN+rVV10": 0.25, "PBEsol": 0.24, "rev-vdW-DF2": 0.21}, {"member": "Pt", "note": "Its own record lists doubts.", "r²SCAN+rVV10": 0.67, "PBEsol": 0.58, "rev-vdW-DF2": 0.57}, {"member": "Re", "note": "Its flat form's atoms differ in height by 0.8 Å, so that form isn't a level layer. A reacted structure lies 5.2 eV lower in r²SCAN+rVV10. Its own record lists doubts.", "r²SCAN+rVV10": 1.74, "PBEsol": 1.88}, {"member": "Rh", "note": "Its flat form's atoms differ in height by 0.9 Å, so that form isn't a level layer. A reacted structure lies 2.7 eV lower in r²SCAN+rVV10. Its own record lists doubts.", "r²SCAN+rVV10": 0.39, "PBEsol": 0.37, "rev-vdW-DF2": 0.37}, {"member": "Ru", "note": "Its flat form's atoms differ in height by 0.9 Å, so that form isn't a level layer. A reacted structure lies 3.5 eV lower in r²SCAN+rVV10. Its own record lists doubts.", "r²SCAN+rVV10": 0.53, "PBEsol": 0.58}, {"member": "Sb", "note": "Its own record lists doubts.", "r²SCAN+rVV10": 1.41, "PBEsol": 1.46, "rev-vdW-DF2": 1.42}, {"member": "Sn", "note": "Its own record lists doubts.", "r²SCAN+rVV10": 0.87, "PBEsol": 0.69, "rev-vdW-DF2": 0.67}, {"member": "Ta", "note": "In HSE06+D3(BJ) and PBEsol a structure is from another search. The surface reacts, and a lower structure may well have been missed.", "r²SCAN+rVV10": 1.03, "PBEsol": 1.12, "rev-vdW-DF2": 0.97}, {"member": "Ti", "note": "The surface reacts, and a lower structure may well have been missed.", "r²SCAN+rVV10": 0.65, "PBEsol": 0.76, "rev-vdW-DF2": 0.63}, {"member": "W", "note": "The lone adatom has reacted with the surface and this cluster hasn't, so its bindings against lone adatoms include the cost of undoing that, and don't say how atoms bind when they meet on the intact surface. Its flat form's atoms differ in height by 1.7 Å, so that form isn't a level layer. A reacted structure lies 7.5 eV lower in r²SCAN+rVV10. Its own record lists doubts.", "r²SCAN+rVV10": -2.27, "rev-vdW-DF2": -2.06}, {"member": "Zn", "r²SCAN+rVV10": 0.23, "PBEsol": 0.18, "rev-vdW-DF2": 0.12}], "agreement": {"margin": 0.04, "all methods": {"on_each_member's_sign": {"agree": 21, "disagree": 0, "too_close_to_tell": 1}, "on_each_pair's_order": {"agree": 211, "disagree": 6, "too_close_to_tell": 12}}, "PBEsol against r²SCAN+rVV10": {"on_each_member's_sign": {"agree": 21, "disagree": 0}, "on_each_pair's_order": {"agree": 195, "disagree": 4, "too_close_to_tell": 11}, "mean_difference": 0.0286, "mean_absolute_difference_as_percent_of_the_mean_size": 11.7, "mean_absolute_difference_in_changes_between_members_as_percent_of_their_mean_size": 17.6}, "rev-vdW-DF2 against r²SCAN+rVV10": {"on_each_member's_sign": {"agree": 19, "disagree": 0, "too_close_to_tell": 1}, "on_each_pair's_order": {"agree": 174, "disagree": 4, "too_close_to_tell": 12}, "mean_difference": -0.019, "mean_absolute_difference_as_percent_of_the_mean_size": 11.1, "mean_absolute_difference_in_changes_between_members_as_percent_of_their_mean_size": 13.5}}}, {"quantity": "energy per atom over the bulk metal, in eV", "methods_and_checks": ["Slab DFT in our DFT code, on the lowest flat and heaped clusters that a search with learned potentials and DFT found. Each semilocal method relaxed those, and any hybrid's or VASP's values are single points. A positive binding is a gain. One that breaks or much stretches a bond of the slab counts as reacted, and is used only where no other was found, or where most clusters react. A cluster is heaped if an atom sits on top of others, or stands over 1.2 Å above one and clearly further from the slab, so an upright one counts. Any other is called flat, and can be tilted, puckered or even three-dimensional. Either may be a saddle. This method missed our own marks against measurements. In r²SCAN+rVV10, dimers' binding on metals had a median error of 47% (0.09 eV; always guessing the measured median gives 34%), too strong in 6 of 14, with the right sign in 10 of 11 changes over 0.1 eV. Lone atoms' binding, nearly all on metals, had a median error of 26% (0.53 eV; always guessing the measured median gives 15%), too strong in 21 of 26, with the right sign in 48 of 62 changes over 0.1 eV. Whether the flat cluster of six is the lower gave the observed wetting in 50 of 59 pairs, and wrongly said 'wets' in 9 and 'does not wet' in 0, while guessing that metals alone are wetted gets 50. No nitride, silica or passivated face was among these. The search can miss a form's lowest cluster, and the slab, its mesh or a sheet's cell can be too small. A search of twice the effort from another seed, on 25 random pairs whose surface mostly stays intact, ended over 0.1 eV lower for 8 of 129 structures and as much higher for 1 (by at most 1.2 eV, or 11% of that one's binding against free atoms). It found 6 forms that the first hadn't, and missed 3. With a denser mesh (and a metal one layer thicker) or a wider sheet, the binding per atom of 12 clusters of four against free atoms moved by at most 0.09 eV (2%). Heaped less flat moved by at most 0.11 eV (10% of its mean size), but for one case whose new search missed the lowest heap, by 2.0 eV."], "members": [{"member": "Al", "note": "Its flat form's atoms differ in height by 1.2 Å, so that form isn't a level layer. A reacted structure lies 3.4 eV lower in r²SCAN+rVV10. Its own record lists doubts.", "r²SCAN+rVV10": 1.39, "PBEsol": 1.31, "rev-vdW-DF2": 1.13}, {"member": "Au", "r²SCAN+rVV10": 1.53, "PBEsol": 1.39, "rev-vdW-DF2": 1.28}, {"member": "Co", "note": "A reacted structure lies 3.8 eV lower in r²SCAN+rVV10. Its own record lists doubts.", "r²SCAN+rVV10": 2.16}, {"member": "Cu", "note": "A reacted structure lies 2.3 eV lower in r²SCAN+rVV10. Its own record lists doubts.", "r²SCAN+rVV10": 1.73, "PBEsol": 1.64, "rev-vdW-DF2": 1.48}, {"member": "Fe", "note": "A reacted structure lies 4.0 eV lower in r²SCAN+rVV10. Its own record lists doubts.", "r²SCAN+rVV10": 2.21, "PBEsol": 2.27, "rev-vdW-DF2": 2.16}, {"member": "Ir", "note": "Its flat form's atoms differ in height by 1.0 Å, so that form isn't a level layer. A reacted structure lies 3.8 eV lower in r²SCAN+rVV10. Its own record lists doubts.", "r²SCAN+rVV10": 3.39, "PBEsol": 3.31, "rev-vdW-DF2": 3.19}, {"member": "Mg", "note": "A reacted structure lies 4.3 eV lower in r²SCAN+rVV10. Its own record lists doubts.", "r²SCAN+rVV10": 0.73, "PBEsol": 0.66, "rev-vdW-DF2": 0.52}, {"member": "Mo", "note": "Its flat form's atoms differ in height by 1.6 Å, so that form isn't a level layer. A reacted structure lies 5.7 eV lower in r²SCAN+rVV10. Its own record lists doubts.", "r²SCAN+rVV10": 3.11, "PBEsol": 3.08, "rev-vdW-DF2": 2.96}, {"member": "Nb", "note": "A reacted structure lies 7.4 eV lower in r²SCAN+rVV10. Its own record lists doubts.", "r²SCAN+rVV10": 2.43, "PBEsol": 2.41, "rev-vdW-DF2": 2.37}, {"member": "Ni", "note": "A reacted structure lies 2.7 eV lower in r²SCAN+rVV10. Its own record lists doubts.", "r²SCAN+rVV10": 1.94, "PBEsol": 1.74, "rev-vdW-DF2": 1.71}, {"member": "Pd", "note": "A reacted structure lies 1.1 eV lower in r²SCAN+rVV10. Its own record lists doubts.", "r²SCAN+rVV10": 1.48, "PBEsol": 1.36, "rev-vdW-DF2": 1.35}, {"member": "Pt", "note": "Its own record lists doubts.", "r²SCAN+rVV10": 2.32, "PBEsol": 2.16, "rev-vdW-DF2": 2.11}, {"member": "Re", "note": "Its flat form's atoms differ in height by 0.8 Å, so that form isn't a level layer. A reacted structure lies 5.2 eV lower in r²SCAN+rVV10. Its own record lists doubts.", "r²SCAN+rVV10": 4.02, "PBEsol": 3.89}, {"member": "Rh", "note": "Its flat form's atoms differ in height by 0.9 Å, so that form isn't a level layer. A reacted structure lies 2.7 eV lower in r²SCAN+rVV10. Its own record lists doubts.", "r²SCAN+rVV10": 2.39, "PBEsol": 2.39, "rev-vdW-DF2": 2.3}, {"member": "Ru", "note": "Its flat form's atoms differ in height by 0.9 Å, so that form isn't a level layer. A reacted structure lies 3.5 eV lower in r²SCAN+rVV10. Its own record lists doubts.", "r²SCAN+rVV10": 3.12, "PBEsol": 3.22}, {"member": "Ta", "note": "In HSE06+D3(BJ) and PBEsol a structure is from another search. The surface reacts, and a lower structure may well have been missed.", "r²SCAN+rVV10": -0.23, "PBEsol": -0.07, "rev-vdW-DF2": -0.18}, {"member": "Ti", "note": "The surface reacts, and a lower structure may well have been missed.", "r²SCAN+rVV10": -1.38, "PBEsol": -1.15, "rev-vdW-DF2": -1.26}, {"member": "W", "note": "Its flat form's atoms differ in height by 1.7 Å, so that form isn't a level layer. A reacted structure lies 7.5 eV lower in r²SCAN+rVV10. Its own record lists doubts.", "r²SCAN+rVV10": 4.08, "rev-vdW-DF2": 3.74}, {"member": "Zn", "r²SCAN+rVV10": 1.12, "PBEsol": 1.04, "rev-vdW-DF2": 0.79}], "agreement": {"margin": 0.04, "all methods": {"on_each_member's_sign": {"agree": 18, "disagree": 0}, "on_each_pair's_order": {"agree": 147, "disagree": 2, "too_close_to_tell": 2}}, "PBEsol against r²SCAN+rVV10": {"on_each_member's_sign": {"agree": 17, "disagree": 0}, "on_each_pair's_order": {"agree": 132, "disagree": 1, "too_close_to_tell": 3}, "mean_difference": -0.0382, "mean_absolute_difference_as_percent_of_the_mean_size": 5.1, "mean_absolute_difference_in_changes_between_members_as_percent_of_their_mean_size": 8.7}, "rev-vdW-DF2 against r²SCAN+rVV10": {"on_each_member's_sign": {"agree": 16, "disagree": 0}, "on_each_pair's_order": {"agree": 117, "disagree": 2, "too_close_to_tell": 1}, "mean_difference": -0.162, "mean_absolute_difference_as_percent_of_the_mean_size": 9.3, "mean_absolute_difference_in_changes_between_members_as_percent_of_their_mean_size": 9.8}}}]}